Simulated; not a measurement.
{"formula": "Nb3P6TeO24", "space_group": "R3", "property": "lattice thermal conductivity", "of": {"temperature_K": 300}, "method": {"name": "harmonic phonons by finite displacements in r²SCAN", "program": "Our DFT code for the forces and phonopy 4.13 for the interpolation, with our own scripts for the force constants and sums", "known_error": "In our tests of r²SCAN, 11 of 136 crystals with a measured structure had an imaginary mode, and in 7 crystals whose lowest mode was at 20i to 73i cm⁻¹, VASP's lay within 9 cm⁻¹ of it."}, "notes": ["Wavevectors q are in the reciprocal axes of the conventional cell.", "The values leave out spin–orbit coupling.", "The remaining notes are on the crystal's structure and ground state.", "r²SCAN can choose the wrong magnetic order, or give one to a crystal that really has none."], "caution": "Some of these results are doubtful; see the notes after them.", "values": {"conductivity_W_per_m_K": null}, "structure": {"cell": {"a": 8.745, "c": 22.347}, "sites": [["Nb", "3a", 0, 0, 0], ["Nb", "3a", 0, 0, 0.2158], ["Nb", "3a", 0, 0, 0.4968], ["P", "9b", -0.0025, 0.2804, 0.6065], ["P", "9b", 0.0161, 0.7344, 0.1055], ["Te", "3a", 0, 0, 0.7128], ["O", "9b", 0.0123, 0.1893, 0.5498], ["O", "9b", 0.0194, 0.8306, 0.1636], ["O", "9b", 0.0751, 0.8601, 0.0521], ["O", "9b", 0.0777, 0.8333, 0.7642], ["O", "9b", 0.1449, 0.476, 0.9305], ["O", "9b", 0.1556, 0.6765, 0.1142], ["O", "9b", 0.187, 0.45, 0.325], ["O", "9b", 0.1751, 0.4437, 0.619]], "relaxed_in": "r²SCAN", "starting_structure": "a guess, made by putting other elements into another crystal's structure, and relaxing or resizing it with learned potentials"}, "ground_state": {"method": "r²SCAN", "program": "our DFT code", "energy_above_hull_meV_per_atom": 14, "magnetic_order": "ferromagnetic"}, "notes_on_the_results": {"notes": ["No conductivity was calculated, since the Boltzmann equation needs every phonon to be real.", "With so small a gap the electrons are smeared by 0.15 eV, as a metal's are, which can put some of them across it.", "There are imaginary modes at 4 of the 4 wavevectors that were calculated. The lowest calculated mode is 227i cm⁻¹ at q = (1/2, 0, 1/2). It has 87% of its kinetic energy on O. O moves furthest. So the crystal would distort at 0 K, unless zero-point motion prevents it. Heat can make such a structure stable, which harmonic phonons can't show.", "The remaining notes are on the crystal's structure and ground state.", "Without a U, the gap in r²SCAN of a compound with moments on an open d shell can be several times too narrow."]}, "run_times": {"this_property": ["Our DFT code, r²SCAN single point, 307 runs (spin-polarised): from 47 s (34 atoms, 128 k-points) to 21 min (68 atoms, 64 k-points) on 16 vCPUs, summing to 32 h.", "phonopy, phonon spectrum and thermal properties from given force constants (34 atoms): 4 s on 4 vCPUs (AMD EPYC).", "phonopy, phonon density of states from given force constants (34 atoms): 2 s on 4 vCPUs (AMD EPYC).", "Together these used 509 vCPU-hours."]}}